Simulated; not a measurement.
{"formula": "SrPd(SeO3)2", "space_group": "C2/c", "property": "lattice thermal conductivity", "of": {"temperature_K": 300}, "method": {"name": "the phonons' Boltzmann equation with three-phonon, four-phonon and isotope scattering, and wave-like tunnelling between branches, on forces from r²SCAN", "program": "The DFT code, phono3py 4.13 and FourPhonon 1.3, with our own scripts for the force constants", "known_error": "In our test of r²SCAN near 300 K on 44 crystals that are bonded in three dimensions, it lay typically 13% above single crystals' measured values and 50% above polycrystals', and one in ten was off by a factor of 2."}, "notes": ["The crystal is taken as perfectly ordered, and any mixing of its elements on one kind of site, as in a solid solution, would usually lower the conductivity, and greatly if their masses differ widely.", "The conductivity is a mean over directions, for the perfect lattice as it is at 0 K, whether or not that survives to this temperature.", "The force constants were fitted to the forces in 70 randomly displaced supercells, with Born charges found by perturbation theory with r²SCAN.", "The strongest bonds set the cubic forces' share, which says little of a loosely held atom.", "The carriers' medians are weighted by the heat that each mode carries, and that of the free path needn't be the product of the other two. These medians follow whichever modes still carry the heat, so more scattering can raise them.", "The carriers' speed along a direction is only its part that way, and the figures that name no direction are of the mean.", "Branches are counted from the lowest at each wavevector.", "The phonons' mesh has 378 wavevectors, and a listed mode's share of the heat is that of all its equivalent wavevectors together. The modes nearest Γ also stand for the longer waves that the mesh misses, so their shares, and those of the lowest frequencies, depend on the mesh.", "Tunnelling between branches is in the conductivity, and is left out of the shares of the heat and of the medians.", "An element's sites are numbered in the order in which the structure lists them.", "Wavevectors q are in the reciprocal axes of the conventional cell.", "The remaining notes are on the crystal's structure and ground state.", "In our tests on compounds of Rh, Ir, Pd, Pt or Au with oxygen or a halogen, the gap in r²SCAN was typically 30 to 50% narrower than HSE06's, which may itself be too wide."], "values": {"conductivity_W_per_m_K": 2.5, "conductivity_by_axis_W_per_m_K": {"a": 1.8, "b": 3.3, "c": 2.4}, "principal_conductivities_W_per_m_K": [1.5, 2.7, 3.3], "isotopically_pure_conductivity_W_per_m_K": 2.5, "conductivity_in_100_nm_grains_W_per_m_K": 2.0, "conductivity_by_axis_within_one_100_nm_grain_W_per_m_K": {"a": 1.4, "b": 2.8, "c": 1.9}, "frequency_below_which_heat_is_carried_in_100_nm_grains_cm-1": {"50%": 54, "90%": 234}, "percent_of_heat_by_the_lowest_three_branches_in_100_nm_grains": 46, "lattice_thermal_diffusivity_mm2_per_s": 1.2, "isochoric_heat_capacity_MJ_per_m3_K": 2.02, "heat_carriers": {"median_free_path_nm": 14, "median_speed_km_per_s": 2.0, "median_lifetime_ps": 6.8, "percent_of_heat_capacity_that_carries_half_the_heat": 1.6}, "heat_carriers_along_the_best_direction": {"median_speed_km_per_s": 1.7, "median_lifetime_ps": 4.9, "percent_of_heat_capacity_that_carries_half_the_heat": 1.6}, "heat_carriers_along_the_worst_direction": {"median_speed_km_per_s": 1.2, "median_lifetime_ps": 8.2, "percent_of_heat_capacity_that_carries_half_the_heat": 0.66}, "frequency_below_which_heat_is_carried_cm-1": {"50%": 46, "90%": 174}, "percent_of_heat_by_frequency_cm-1": {"0 to 50": 56, "50 to 100": 27, "100 to 150": 6, "150 to 200": 3, "200 to 250": 1, "250 to 300": 3, "over 300": 5}, "percent_of_heat_by_branch": {"1": 19, "2": 21, "3": 13, "4": 9, "5": 8, "6": 5, "7 to 60": 24}, "modes_that_carry_the_most_heat": [{"branch": 3, "at": "q = (1/7, 0, 0)", "equivalent_wavevectors": 2, "frequency_cm-1": 21, "speed_km_per_s": 3.6, "lifetime_ps": 34, "percent_of_heat": 2.1}, {"branch": 2, "at": "q = (1/7, 1/9, 0)", "equivalent_wavevectors": 4, "frequency_cm-1": 24, "speed_km_per_s": 3.0, "lifetime_ps": 23, "percent_of_heat": 2.1}, {"branch": 2, "at": "q = (1/7, 0, 0)", "equivalent_wavevectors": 2, "frequency_cm-1": 11, "speed_km_per_s": 2.0, "lifetime_ps": 110, "percent_of_heat": 2.0}, {"branch": 4, "at": "q = (0, 0, 1/3)", "equivalent_wavevectors": 2, "frequency_cm-1": 32, "speed_km_per_s": 4.3, "lifetime_ps": 14, "percent_of_heat": 1.9}, {"branch": 3, "at": "q = (1/7, 1/9, 0)", "equivalent_wavevectors": 4, "frequency_cm-1": 37, "speed_km_per_s": 4.1, "lifetime_ps": 11, "percent_of_heat": 1.8}, {"branch": 2, "at": "q = (0, 1/9, 0)", "equivalent_wavevectors": 2, "frequency_cm-1": 22, "speed_km_per_s": 3.1, "lifetime_ps": 29, "percent_of_heat": 1.7}, {"branch": 1, "at": "q = (0, 0, 1/3)", "equivalent_wavevectors": 2, "frequency_cm-1": 15, "speed_km_per_s": 2.0, "lifetime_ps": 59, "percent_of_heat": 1.6}, {"branch": 2, "at": "q = (0, 0, 1/3)", "equivalent_wavevectors": 2, "frequency_cm-1": 22, "speed_km_per_s": 3.0, "lifetime_ps": 26, "percent_of_heat": 1.6}], "heat_capacity_weighted_anharmonic_linewidth_percent_of_frequency": 2.5, "cubic_forces_at_classical_thermal_displacements_percent_of_harmonic": 17, "four_phonon_percent_of_heat_carrying_phonons_scattering": 14, "tunnelling_percent_of_conductivity": 12}, "structure": {"cell": {"a": 8.161, "b": 5.187, "c": 15.038, "beta": 91.53}, "sites": [["Sr", "4e", 0, 0.0587, 0.25], ["Pd", "4a", 0, 0, 0], ["Se", "8f", 0.1423, 0.4924, 0.0946], ["O", "8f", 0.0484, 0.2122, 0.6099], ["O", "8f", 0.0325, 0.2977, 0.4147], ["O", "8f", 0.2005, 0.4278, 0.1993]], "relaxed_in": "r²SCAN", "starting_structure": "a guess, made by putting other elements into another crystal's structure, and relaxing or resizing it with learned potentials"}, "ground_state": {"method": "r²SCAN", "program": "dft", "energy_above_hull_meV_per_atom": 0, "magnetic_order": "none"}, "notes_on_the_results": {"notes": ["The direction of the lowest principal value lies 29° from a.", "The conductivity would be 16% higher without four-phonon scattering, and 1% lower in the relaxation-time approximation.", "Our own correction for the longest sound waves, which phono3py's mesh samples poorly, gives 10% of the conductivity.", "The grains' walls are taken to scatter every phonon. The conductivity in grains includes 0.30 W/(m K) of tunnelling, which was calculated again with the walls' scattering added to the modes' widths. The values by axis within one grain include tunnelling.", "Tunnelling isn't calculated again for the mean values without four-phonon scattering and with one isotope of each element, but is held at 0.29 W/(m K).", "By the fitted force constants, the lowest optical mode at Γ is 40 cm⁻¹, moving the atoms mostly along a, with 35% of its kinetic energy on Sr, 35% on Se and 30% on O (15% on O3 and 11% on O1); and the lowest mode of the waves that double the cell, at q = (0, 0, 1/2), is 22 cm⁻¹, moving the atoms mostly along a, with 35% of its kinetic energy on Se, 23% on O, 21% on Sr and 20% on Pd. Under 40 cm⁻¹ the fit can be off by tens of cm⁻¹, and can hide a weak instability. A mode can be low because its atoms are heavy, so these shares needn't show which atom is held most loosely.", "A separate calculation of its harmonic spectrum, by frozen waves, found no imaginary mode at its own wavevectors."]}, "run_times": {"this_property": ["Drawing of randomly displaced supercells: 2 s on 4 vCPUs (AMD EPYC).", "r²SCAN single point, 70 runs: from 8 s (80 atoms, 4 k-points) to 53 s (100 atoms, 12 k-points) on 16 vCPUs, summing to 22 min.", "r²SCAN single point, 4 runs (60 atoms, 4 k-points): 16 to 22 s each on 4 vCPUs (AMD EPYC), summing to 78 s.", "r²SCAN DFPT permittivity and Born charges with their ground state (20 atoms, 48 k-points, further k-points of its own for the field's response): 27 s on 16 vCPUs (AMD EPYC).", "phono3py and FourPhonon, phonon Boltzmann transport with three-phonon scattering and randomly sampled four-phonon processes, after a fit of force constants to given forces (20 atoms, 378 three-phonon q-points): 11 min on 16 vCPUs (AMD EPYC).", "Together these used 8.8 vCPU-hours."]}}